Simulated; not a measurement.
{"material": "C2/m Ni₃Sn₄(001) on Fm-3m CsH(100)", "family": "metals on semiconductors and insulators", "design": {"substrate": "CsH", "film": "Ni3Sn4", "fit": 1}, "method": "One abrupt interface between two stoichiometric slabs in vacuum, at 0 K, with the film strained to the substrate. Indices are on the axes of each space group's standard setting. Each crystal was relaxed beforehand in r²SCAN+rVV10 in VASP. The learned potential PET-MAD ranked its faces and endings, and with D3 chose the arrangement, and but for magnetic metals and some other magnets set the film's thinning and inner displacements and each slab's far face, which DFT holds as they are. r²SCAN+rVV10 in our DFT code (PAW, 480 eV, dipole correction) relaxed up to 6 Å on each side of the interface, and the same atoms of each slab alone, for up to three pairs of endings. The values are those of the pair with the highest work of separation less the cost of its two cuts, which is the potential's less what the bare slabs gain in DFT. Band edges are those of the unstrained bulk crystals in HSE06, plus any spin–orbit shift from r²SCAN in VASP, lined up by the atoms' potentials in each slab's middle, and followed to the interface along any field there.", "check_against_measurements": {"summary": "The barriers were compared with published measurements on 249 pairs, whatever face was measured and with a pair's two barriers related by its measured gap, and were 0.45 eV off for electrons and 0.53 for holes (root mean square), with the largest misses on wide gaps. Their differences between two substrates under one metal beat predicting none, though for electrons only narrowly without the gaps of over 5 eV, but those between two metals on one substrate didn't: they were 0.44 eV off against 0.38, though 70% of those measured at 0.2 eV or more had the right sign. The works were compared with those of 62 pairs, mostly from liquid drops on ceramics or glass and then raised by 28% (the median by which the solid metals' calculated surface energies exceed their liquids' measured surface tensions), and were 0.76 J/m² too high on average, most of all on nitrides, SiC and diamond, and their differences were worse than predicting none (1.04 against 0.54 J/m²). The dipole is unchecked. Where two metals' barriers were calculated to differ by 0.65 eV or more, the measured difference was typically a third of that, so a ranking of metals is the calculation's, and may not hold in real contacts. The 25 electron barriers that were calculated at 0.6 eV or less, with 1.5 eV or more for holes, were 0.5 eV too low on average. About a fifth of the library was added after this comparison: most of its magnets, ordered alloys and semimetals, every crystal of over 24 atoms, and those with Pr, Nd or a noble gas. Eleven electron barriers with those metals, seven of them Cr's, were then 0.77 eV off, or 0.43 without Cr on BN, which was 2.2 eV too low. Three more were stopped unfinished.", "properties": {"electron barrier": {"bar": "missed, with an error in a change of substrate of 0.63 eV, against a bar of 0.40 and 1.31 for predicting no change", "least_change_taken_as_resolved": "0.65 eV"}, "hole barrier": {"bar": "missed, with an error in a change of substrate of 0.80 eV, against a bar of 0.40 and 1.71 for predicting no change", "least_change_taken_as_resolved": "0.8 eV"}}, "failed": {"a barrier's change between two metals on one substrate": "an error of 0.44 eV, against a bar of 0.40 and 0.38 for predicting no change", "work of separation": "an error in a change of 1.04 J/m², against a bar of 0.45 and 0.54 for predicting no change"}}, "known_limit": "Against measurements of liquid metals on crystals with a gap, this method's works of separation did worse than predicting no change. They are those of ideal, clean faces, and can be many times the measured ones, above all on diamond, SiC and nitrides. Our DFT code often warns that a k-mesh, which is shifted off Γ, lacks the crystal's symmetry. For 107 bulk crystals with that warning, the HSE06 gaps were within 0.1 eV of VASP's. Its effect on the slabs is untested.", "warnings": ["Nothing tests how far the two crystals would react in time, or whether this interface could be grown. Other faces, endings or oxygen contents can give very different values."], "caution": "Some of these results are doubtful; see the notes after them.", "substrate": {"formula": "CsH", "space_group": "Fm-3m", "lattice_lengths_A": [6.315, 6.315, 6.315], "face": "(100)", "cells_in_the_ending": 1, "outer_planes_before_relaxing": "CsH, CsH at 3.2 Å", "on_the_relaxed_bare_face": "each element's outermost atom lies at a depth of 0.0 Å for Cs and 0.1 Å for H", "hse06_gap_eV": 3.22, "r2scan_rvv10_gap_without_spin_orbit_coupling_eV": 2.56, "spin_orbit_coupling_included": true, "bare_ionisation_energy_eV": 3.6, "bare_electron_affinity_eV": 0.38}, "film": {"formula": "Ni3Sn4", "space_group": "C2/m", "lattice_lengths_A": [12.135, 4.041, 5.201], "face": "(001)", "cells_in_the_ending": 1, "outer_planes_before_relaxing": "NiSn, Sn at 0.7 Å, Ni at 1.7 Å, Sn at 2.6 Å", "on_the_relaxed_bare_face": "each element's outermost atom lies at a depth of 0.0 Å for Sn and 0.1 Å for Ni", "note": "The lattice lengths are the unstrained crystal's, and the bare levels the strained film's.", "bare_work_function_eV": 4.41}, "fit": "3 cells of Ni₃Sn₄(001) on 4 of CsH(100), with [130] along [011], in 79.8 Å² and 111 atoms; the film is strained by +4.2% and +4.1% in the plane and −2.9% along its normal", "values": {"electron_barrier_eV": 0.92, "hole_barrier_eV": 2.3, "work_of_separation_J_per_m2": 0.74, "shortest_distance_across_A": 1.54, "interface_dipole_eV": 3.11}, "standard_errors": {}, "definitions": {"electron_barrier_eV": "The substrate's conduction edge less the Fermi level.", "hole_barrier_eV": "The Fermi level less the substrate's valence edge.", "work_of_separation_J_per_m2": "The energy to part the interface into two relaxed slabs, with the film still strained.", "shortest_distance_across_A": "The shortest distance between an atom of the substrate and one of the film.", "interface_dipole_eV": "How far joining raises the film's levels against the substrate's, from where a common vacuum level puts them."}, "search": ["the learned potential PET-MAD, with D3's dispersion, relaxed 32 placings, and has a work of separation of 0.85 J/m² for this one", "CsH ends, before relaxing and in one cell of its face, in CsH, CsH at 3.2 Å", "Ni₃Sn₄ ends, before relaxing and in one cell of its face, in NiSn, Sn at 0.7 Å, Ni at 1.7 Å, Sn at 2.6 Å"], "other_endings": [], "bonding": "shortest distance across 1.54 Å (Ni–H, the film's atom first); contacts within 1.17 times their covalent radii and 0.7 Å of both atoms' shortest: Ni–H 2.5 per nm² at 1.54 Å, Ni–Cs 1.3 per nm² at 3.18 Å, Sn–Cs 7.5 per nm² at 3.64–3.96 Å", "structure": {"cell_A": [[8.93, 0.0, 0.0], [0.0, 8.93, 0.0], [0.0, 0.0, 44.8]], "symbols": "Cs H Cs H Cs H Cs H Cs H Cs H Cs H Cs H Cs H Cs H Cs H Cs H Cs H Cs H Cs H Cs H Cs H Cs H Cs H Cs H Cs H Cs H Cs H Cs H Ni Sn Sn Ni Sn Sn Ni Ni Sn Sn Ni Sn Sn Ni Ni Sn Sn Ni Sn Sn Ni Ni Sn Sn Ni Sn Sn Ni Ni Sn Sn Ni Sn Sn Ni Ni Sn Sn Ni Sn Sn Ni Ni Sn Sn Ni Sn Sn Ni Ni Sn Sn Ni Sn Sn Ni Ni Sn Sn Ni Sn Sn Ni", "substrate_atoms": 48, "positions_from_the_learned_potential_A": [[2.23, 2.23, 6.55], [8.93, 4.46, 6.62], [0.01, 0.01, 9.71], [2.22, 2.23, 9.69], [2.23, 2.23, 12.87], [0.0, 0.0, 12.87], [0.0, 0.0, 16.03], [2.23, 2.23, 16.03], [2.19, 2.27, 19.15], [0.04, 8.86, 19.34], [8.89, 8.77, 22.73], [2.03, 2.39, 22.08], [2.23, 6.7, 6.55], [8.93, 8.92, 6.62], [0.01, 4.47, 9.71], [2.22, 6.7, 9.69], [2.23, 6.7, 12.87], [-0.0, 4.47, 12.87], [-0.0, 4.47, 16.03], [2.23, 6.7, 16.03], [2.29, 6.63, 19.07], [8.88, 4.47, 19.29], [8.85, 4.53, 22.6], [2.56, 7.51, 23.96], [6.7, 2.23, 6.55], [4.46, 4.46, 6.62], [4.48, 0.01, 9.71], [6.69, 2.23, 9.69], [6.7, 2.23, 12.87], [4.47, -0.0, 12.87], [4.47, -0.0, 16.03], [6.7, 2.23, 16.03], [6.72, 2.18, 19.07], [4.43, 8.92, 19.14], [4.23, 0.2, 22.27], [5.88, 1.87, 23.96], [6.7, 6.7, 6.55], [4.46, 8.92, 6.62], [4.48, 4.47, 9.71], [6.69, 6.7, 9.69], [6.7, 6.7, 12.87], [4.47, 4.47, 12.87], [4.47, 4.47, 16.03], [6.7, 6.7, 16.03], [6.68, 6.67, 19.16], [4.5, 4.39, 19.34], [4.59, 4.48, 22.73], [6.55, 6.79, 22.13], [7.09, 0.35, 38.22], [7.5, 2.92, 38.25], [3.79, 3.65, 37.85], [5.49, 1.95, 36.87], [7.25, 0.19, 35.81], [6.62, 3.8, 35.33], [3.96, 3.49, 35.16], [5.13, 5.3, 33.58], [8.37, 2.06, 33.47], [4.8, 2.64, 32.85], [6.51, 0.91, 31.93], [5.25, 5.14, 31.01], [7.64, 2.75, 30.4], [4.92, 2.48, 30.29], [6.09, 4.31, 28.72], [3.43, 4.0, 28.58], [5.74, 1.67, 27.95], [7.5, 8.84, 27.0], [6.32, 4.21, 26.1], [8.51, 1.91, 25.71], [5.95, 1.49, 25.45], [1.14, 3.32, 38.22], [1.55, 5.9, 38.25], [6.77, 6.63, 37.85], [8.47, 4.93, 36.87], [1.3, 3.17, 35.81], [0.67, 6.78, 35.33], [6.93, 6.47, 35.16], [8.1, 8.28, 33.58], [2.42, 5.03, 33.47], [7.78, 5.62, 32.85], [0.56, 3.89, 31.93], [8.23, 8.12, 31.01], [1.68, 5.73, 30.4], [7.9, 5.46, 30.29], [0.13, 7.28, 28.72], [6.38, 6.98, 28.54], [8.77, 4.58, 28.14], [1.57, 2.85, 27.08], [0.23, 7.04, 26.1], [2.52, 4.85, 25.72], [8.92, 4.45, 25.74], [4.12, 6.3, 38.22], [4.52, 8.88, 38.25], [0.82, 0.67, 37.85], [2.52, 7.9, 36.87], [4.28, 6.15, 35.81], [3.65, 0.82, 35.33], [0.98, 0.52, 35.16], [2.15, 2.32, 33.58], [5.39, 8.01, 33.47], [1.82, 8.6, 32.85], [3.54, 6.87, 31.93], [2.27, 2.17, 31.01], [4.66, 8.7, 30.4], [1.95, 8.44, 30.29], [3.12, 1.32, 28.7], [0.43, 1.0, 28.57], [2.76, 7.63, 27.95], [4.53, 5.87, 27.0], [3.26, 1.18, 26.02], [5.54, 7.82, 25.59], [2.94, 7.4, 25.45]], "relaxed_positions_A": [[2.23, 2.23, 6.55], [8.93, 4.46, 6.62], [0.01, 0.01, 9.71], [2.22, 2.23, 9.69], [2.23, 2.23, 12.87], [0.0, 0.0, 12.87], [0.0, 0.0, 16.03], [2.23, 2.23, 16.03], [2.2, 2.24, 19.14], [0.03, 8.86, 19.27], [8.87, 8.76, 22.72], [2.04, 2.4, 22.04], [2.23, 6.7, 6.55], [8.93, 8.92, 6.62], [0.01, 4.47, 9.71], [2.22, 6.7, 9.69], [2.23, 6.7, 12.87], [0.0, 4.47, 12.87], [0.0, 4.47, 16.03], [2.23, 6.7, 16.03], [2.26, 6.64, 19.13], [8.9, 4.47, 19.22], [8.85, 4.52, 22.57], [2.53, 7.46, 23.96], [6.7, 2.23, 6.55], [4.46, 4.46, 6.62], [4.48, 0.01, 9.71], [6.69, 2.23, 9.69], [6.7, 2.23, 12.87], [4.47, 0.0, 12.87], [4.47, 0.0, 16.03], [6.7, 2.23, 16.03], [6.73, 2.18, 19.13], [4.44, 8.93, 19.13], [4.23, 0.2, 22.31], [5.91, 1.91, 23.96], [6.7, 6.7, 6.55], [4.46, 8.92, 6.62], [4.48, 4.47, 9.71], [6.69, 6.7, 9.69], [6.7, 6.7, 12.87], [4.47, 4.47, 12.87], [4.47, 4.47, 16.03], [6.7, 6.7, 16.03], [6.68, 6.69, 19.16], [4.51, 4.41, 19.27], [4.6, 4.49, 22.72], [6.6, 6.77, 22.1], [7.09, 0.35, 38.23], [7.5, 2.92, 38.26], [3.79, 3.65, 37.86], [5.49, 1.95, 36.88], [7.25, 0.19, 35.83], [6.62, 3.8, 35.35], [3.96, 3.49, 35.17], [5.13, 5.3, 33.59], [8.37, 2.06, 33.48], [4.8, 2.64, 32.87], [6.51, 0.91, 31.95], [5.25, 5.14, 31.03], [7.64, 2.75, 30.41], [4.92, 2.48, 30.3], [6.08, 4.3, 28.72], [3.41, 4.03, 28.58], [5.73, 1.67, 27.96], [7.49, 8.86, 27.03], [6.31, 4.23, 26.11], [8.51, 1.91, 25.69], [5.96, 1.47, 25.44], [1.14, 3.32, 38.23], [1.54, 5.9, 38.26], [6.77, 6.63, 37.86], [8.47, 4.93, 36.88], [1.3, 3.17, 35.83], [0.67, 6.77, 35.35], [6.93, 6.47, 35.17], [8.1, 8.28, 33.59], [2.42, 5.03, 33.48], [7.77, 5.62, 32.87], [0.56, 3.89, 31.95], [8.23, 8.12, 31.03], [1.68, 5.72, 30.41], [7.9, 5.46, 30.3], [0.13, 7.29, 28.72], [6.38, 6.99, 28.56], [8.78, 4.58, 28.14], [1.57, 2.87, 27.08], [0.2, 7.05, 26.11], [2.52, 4.85, 25.69], [8.91, 4.46, 25.74], [4.11, 6.3, 38.23], [4.52, 8.87, 38.26], [0.81, 0.67, 37.86], [2.52, 7.9, 36.88], [4.28, 6.15, 35.83], [3.65, 0.82, 35.35], [0.98, 0.51, 35.17], [2.15, 2.32, 33.59], [5.39, 8.01, 33.48], [1.82, 8.6, 32.87], [3.53, 6.87, 31.95], [2.27, 2.17, 31.03], [4.66, 8.7, 30.41], [1.95, 8.43, 30.3], [3.1, 1.34, 28.7], [0.41, 1.02, 28.58], [2.76, 7.64, 27.96], [4.51, 5.88, 27.03], [3.26, 1.17, 26.03], [5.57, 7.8, 25.61], [2.97, 7.4, 25.44]], "largest_force_eV_per_A": 0.041}, "notes_on_the_results": {"warnings": ["The joined cell has rearranged, moving an atom of H in CsH by 1.8 Å, and another search could end elsewhere."]}, "run_times": ["structure search with the learned potential PET-MAD and D3 (111 atoms): 123 s on 16 vCPUs (Intel Xeon).", "r²SCAN+rVV10 potentials and edges of a bulk crystal in our DFT code (2 atoms): 3 s on 16 vCPUs (AMD EPYC).", "HSE06 band edges of a bulk crystal in our DFT code (2 atoms): 4 s on 16 vCPUs (AMD EPYC).", "r²SCAN+rVV10 relaxation of a slab in our DFT code, 3 runs (48 to 111 atoms): 31 to 364 s each on 16 vCPUs (Intel Xeon).", "r²SCAN+rVV10 single point of a slab in our DFT code, 3 runs (48 to 111 atoms): 48 to 230 s each on 16 vCPUs (Intel Xeon)."]}